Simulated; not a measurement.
{"material": "R-3 Ba₂BiSbO₆(11-20) on F-43m TiPtGe(110)", "family": "junctions of semiconductors and insulators", "design": {"substrate": "TiPtGe", "film": "Ba2BiSbO6", "fit": 1}, "method": "One abrupt interface between two stoichiometric slabs in vacuum, at 0 K, with the film strained to the substrate. Indices are on the axes of each space group's standard setting. Each crystal was relaxed beforehand in r²SCAN+rVV10 in VASP. The learned potential PET-MAD ranked its faces and endings, and with D3 chose the arrangement, and but for magnetic metals and some other magnets set the film's thinning and inner displacements and each slab's far face, which DFT holds as they are. r²SCAN+rVV10 in our DFT code (PAW, 480 eV, dipole correction) relaxed up to 6 Å on each side of the interface, and the same atoms of each slab alone, for up to three pairs of endings. The values are those of the pair with the highest work of separation less the cost of its two cuts, which is the potential's less what the bare slabs gain in DFT. Band edges are those of the unstrained bulk crystals in HSE06, plus any spin–orbit shift, lined up by the atoms' potentials in each slab's middle, and followed to the interface along any field there. The spin–orbit shifts of Ba₂BiSbO₆ are HSE06's own, on that build. They're how far the whole zone's edges move, against the mean potential, when the coupling is turned on. The spin–orbit shifts of TiPtGe are from r²SCAN in VASP.", "check_against_measurements": {"summary": "The valence offsets were compared with published measurements on 103 pairs, whatever face was measured, and the conduction offsets on 40, many of them derived from measured gaps. They were 0.91 and 0.93 eV off (root mean square). Half of the valence offsets were within 0.38 eV, but 19 missed by over 1 eV, and the worst by 3.9 eV. Sorted afterwards, those with a face that is said to be made neutral by a partly filled plane, or with a warning of a field, did no better than predicting no change, and those with a gap of over 6 eV were about 1.2 eV off. The work and the dipole are unchecked. About a fifth of the library was added after this comparison: most of its magnets, ordered alloys and semimetals, every crystal of over 24 atoms, and those with Pr, Nd or a noble gas.", "properties": {"valence offset": {"bar": "missed, with a mean error in a change of 0.92 eV, against a bar of 0.35 and 1.76 for predicting no change", "least_change_taken_as_resolved": "0.95 eV"}, "conduction offset": {"bar": "missed, with a mean error in a change of 0.70 eV, against a bar of 0.35 and 1.42 for predicting no change", "least_change_taken_as_resolved": "0.95 eV"}}}, "known_limit": "Our DFT code often warns that a k-mesh, which is shifted off Γ, lacks the crystal's symmetry. For 107 bulk crystals with that warning, the HSE06 gaps were within 0.1 eV of VASP's. Its effect on the slabs is untested.", "warnings": ["Nothing tests how far the two crystals would react in time, or whether this interface could be grown. Other faces, endings or oxygen contents can give very different values."], "caution": "Some of these results are doubtful; see the notes after them.", "substrate": {"formula": "TiPtGe", "space_group": "F-43m", "lattice_lengths_A": [5.937, 5.937, 5.937], "face": "(110)", "cells_in_the_ending": 1, "outer_planes_before_relaxing": "TiPtGe, TiPtGe at 2.1 Å", "on_the_relaxed_bare_face": "each element's outermost atom lies at a depth of 0.0 Å for Ge, 0.1 Å for Ti and 0.2 Å for Pt", "hse06_gap_eV": 1.5, "r2scan_rvv10_gap_without_spin_orbit_coupling_eV": 1.1, "spin_orbit_coupling_included": true, "bare_ionisation_energy_eV": 4.76, "bare_electron_affinity_eV": 3.25}, "film": {"formula": "Ba2BiSbO6", "space_group": "R-3", "lattice_lengths_A": [6.066, 6.066, 14.669], "face": "(11-20)", "cells_in_the_ending": 1, "outer_planes_before_relaxing": "O₂, Ba₂BiSbO at 1.7 Å, O at 2.1 Å (the cut goes through a plane of O₃, and leaves it partly filled, with O₂)", "on_the_relaxed_bare_face": "each element's outermost atom lies at a depth of 0.0 Å for O, 0.9 Å for Bi, 1.1 Å for Ba and 1.3 Å for Sb", "note": "The lattice lengths are the unstrained crystal's, and the bare levels the strained film's.", "hse06_gap_eV": 2.59, "r2scan_rvv10_gap_without_spin_orbit_coupling_eV": 2.34, "spin_orbit_coupling_included": true, "bare_ionisation_energy_eV": 5.77, "bare_electron_affinity_eV": 3.17}, "fit": "1 cell of Ba₂BiSbO₆(11-20) on 2 of TiPtGe(110), with [1-10-1] along [001], in 49.8 Å² and 126 atoms; the film is strained by −0.9% and −2.1% in the plane and +1.4% along its normal", "values": {"valence_offset_eV": -1.26, "conduction_offset_eV": -0.17, "work_of_separation_J_per_m2": 2.62, "shortest_distance_across_A": 1.82, "interface_dipole_eV": -0.25, "alignment": "staggered (type II), with the lower conduction edge in Ba₂BiSbO₆ and the higher valence edge in TiPtGe"}, "standard_errors": {"work_of_separation_J_per_m2": 0.02, "valence_offset_eV": 0.01, "conduction_offset_eV": 0.01, "interface_dipole_eV": 0.05, "shortest_distance_across_A": 0.02}, "definitions": {"valence_offset_eV": "The film's valence edge less the substrate's.", "conduction_offset_eV": "The film's conduction edge less the substrate's.", "work_of_separation_J_per_m2": "The energy to part the interface into two relaxed slabs, with the film still strained.", "shortest_distance_across_A": "The shortest distance between an atom of the substrate and one of the film.", "interface_dipole_eV": "How far joining raises the film's levels against the substrate's, from where a common vacuum level puts them.", "standard_errors": "Rough allowances for tied endings, a field in a slab, charge in r²SCAN's bands or a semimetal's gap on the k-mesh. They aren't statistical, and leave out the method's own error."}, "search": ["the learned potential PET-MAD, with D3's dispersion, relaxed 32 placings of 2 pairs of endings, and has a work of separation of 2.66 J/m² for this one", "TiPtGe ends, before relaxing and in one cell of its face, in TiPtGe, TiPtGe at 2.1 Å", "Ba₂BiSbO₆ ends, before relaxing and in one cell of its face, in O₂, Ba₂BiSbO at 1.7 Å, O at 2.1 Å (the cut goes through a plane of O₃, and leaves it partly filled, with O₂)"], "other_endings": ["in the same DFT with Ba₂BiSbO₆ ending in O₂, Ba₂BiSbO at 1.4 Å, O at 1.8 Å, O₃ at 2.9 Å (the cut goes through a plane of O₄, and leaves it partly filled, with O₂), which ranks 0.00 J/m² behind: valence offset −1.27 eV, conduction offset −0.18 eV, dipole −0.36 eV and work of separation 2.58 J/m², with a bare ionisation energy of 5.67 eV for Ba₂BiSbO₆ and O–Ti nearest across (its joined cell's furthest atom, of O, moved 2.06 Å; less sure, for states deep in a bare slab's gap, a rearranged joined cell and the start of a reaction or of mixing)", "another pair of endings ties with the first, in this ranking or in the potential's alone, so its values could have come first"], "bonding": "shortest distance across 1.82 Å (O–Ti, the film's atom first); contacts within 1.17 times their covalent radii and 0.7 Å of both atoms' shortest: O–Ti 6.0 per nm² at 1.82–1.90 Å, O–Ge 4.0 per nm² at 1.96–2.07 Å, O–Pt 2.0 per nm² at 2.25 Å, Bi–Pt 2.0 per nm² at 3.09 Å, Ba–Pt 2.0 per nm² at 3.75 Å", "structure": {"cell_A": [[0.0, 5.937, 0.0], [-8.396, 0.0, 0.0], [0.0, 0.0, 53.76]], "symbols": "Ti Pt Ge Ti Pt Ge Ti Pt Ge Ti Pt Ge Ti Pt Ge Ti Pt Ge Ti Pt Ge Ti Pt Ge Ti Pt Ge Ti Pt Ge Ti Pt Ge Ti Pt Ge Ti Pt Ge Ti Pt Ge Ti Pt Ge Ti Pt Ge Ti Pt Ge Ti Pt Ge Ti Pt Ge Ti Pt Ge Ti Pt Ge Ti Pt Ge O O O Ba Ba Bi Sb O O O O O O Ba Ba Bi Sb O O O O O O Ba Ba Bi Sb O O O O O O Ba Ba Bi Sb O O O O O O Ba Ba Bi Sb O O O O O O Ba Ba Bi Sb O O O", "substrate_atoms": 66, "positions_from_the_learned_potential_A": [[-4.2, 5.91, 6.68], [-2.1, 4.44, 6.76], [-4.2, 2.99, 6.59], [-2.1, 2.96, 8.71], [-4.2, 1.47, 8.75], [-2.1, 0.02, 8.75], [-4.2, 0.0, 10.83], [-2.1, 4.46, 10.82], [-4.2, 2.97, 10.83], [-2.1, 2.97, 12.92], [-4.2, 1.48, 12.92], [-2.1, 0.0, 12.92], [-4.2, 0.0, 15.02], [-2.1, 4.45, 15.02], [-4.2, 2.97, 15.02], [-2.1, 2.97, 17.11], [-4.2, 1.48, 17.11], [-2.1, 0.0, 17.11], [-4.2, 0.0, 19.21], [-2.1, 4.45, 19.21], [-4.2, 2.97, 19.21], [-2.1, 2.97, 21.31], [-4.2, 1.48, 21.31], [-2.1, 0.0, 21.31], [-4.2, 5.93, 23.39], [-2.09, 4.47, 23.42], [-4.19, 2.99, 23.38], [-2.08, 3.04, 25.53], [-4.2, 1.48, 25.45], [-2.11, 0.04, 25.51], [-4.17, 0.15, 27.81], [-2.12, 4.61, 27.67], [-4.11, 3.09, 27.35], [-8.39, 5.91, 6.68], [-6.3, 4.44, 6.76], [-8.4, 2.99, 6.59], [-6.3, 2.96, 8.71], [-0.0, 1.47, 8.75], [-6.3, 0.02, 8.75], [-8.4, 0.0, 10.83], [-6.3, 4.46, 10.82], [-8.4, 2.97, 10.83], [-6.3, 2.97, 12.92], [-8.4, 1.48, 12.92], [-6.3, 0.0, 12.92], [0.0, 0.0, 15.02], [-6.3, 4.45, 15.02], [0.0, 2.97, 15.02], [-6.3, 2.97, 17.11], [0.0, 1.48, 17.11], [-6.3, 0.0, 17.11], [0.0, 0.0, 19.21], [-6.3, 4.45, 19.21], [0.0, 2.97, 19.21], [-6.3, 2.97, 21.31], [0.0, 1.48, 21.31], [-6.3, 0.0, 21.31], [-8.39, 0.01, 23.42], [-6.31, 4.46, 23.4], [-0.01, 2.97, 23.39], [-6.32, 2.94, 25.46], [-0.01, 1.48, 25.5], [-6.27, 5.92, 25.51], [-8.36, 5.92, 27.73], [-6.29, 4.31, 27.46], [-0.06, 3.07, 27.47], [-5.97, 1.84, 47.17], [-1.86, 5.45, 47.08], [-8.22, 3.86, 46.0], [-8.06, 0.8, 46.1], [-3.92, 0.83, 46.01], [-6.0, 3.67, 46.29], [-1.78, 4.0, 45.85], [-3.75, 3.81, 45.76], [-1.7, 5.03, 44.2], [-6.14, 2.66, 44.36], [-1.72, 2.16, 45.19], [-6.13, 5.69, 44.32], [-4.01, 1.17, 43.23], [-4.01, 4.12, 42.99], [-7.94, 4.11, 42.96], [-1.8, 1.08, 42.93], [-5.97, 1.17, 42.98], [-7.93, 1.18, 42.67], [-5.81, 2.67, 41.67], [-2.07, 5.4, 41.4], [-5.76, 5.82, 41.43], [-2.01, 2.61, 41.16], [-8.26, 4.13, 40.21], [-8.12, 1.16, 39.89], [-3.9, 1.15, 39.87], [-6.01, 4.13, 39.88], [-1.81, 4.13, 39.88], [-3.76, 4.13, 39.54], [-1.61, 5.64, 38.59], [-6.26, 2.43, 38.32], [-1.56, 2.85, 38.36], [-6.21, 5.58, 38.09], [-4.06, 1.16, 37.14], [-3.93, 4.13, 36.81], [-8.1, 4.12, 36.8], [-1.81, 1.16, 36.8], [-6.01, 1.16, 36.8], [-7.96, 1.16, 36.47], [-5.81, 2.67, 35.52], [-2.07, 5.4, 35.25], [-5.76, 5.82, 35.28], [-2.01, 2.61, 35.02], [-8.28, 4.15, 34.05], [-8.21, 1.1, 33.72], [-3.87, 1.12, 33.79], [-6.04, 4.08, 33.77], [-1.83, 4.09, 33.69], [-3.79, 4.16, 33.42], [-1.55, 5.51, 32.22], [-6.23, 2.36, 32.29], [-1.66, 2.73, 32.28], [-6.46, 5.46, 31.8], [-4.04, 0.8, 31.24], [-3.97, 3.78, 30.83], [-8.2, 3.83, 30.78], [-2.06, 0.71, 30.2], [-5.94, 1.0, 30.63], [-8.12, 0.29, 29.43], [-5.29, 5.43, 29.13], [-3.86, 1.76, 28.68]], "relaxed_positions_A": [[-4.2, 5.91, 6.68], [-2.1, 4.44, 6.76], [-4.2, 2.99, 6.59], [-2.1, 2.96, 8.71], [-4.2, 1.47, 8.75], [-2.1, 0.02, 8.75], [-4.2, 0.0, 10.83], [-2.1, 4.46, 10.82], [-4.2, 2.97, 10.83], [-2.1, 2.97, 12.92], [-4.2, 1.48, 12.92], [-2.1, 0.0, 12.92], [-4.2, 0.0, 15.02], [-2.1, 4.45, 15.02], [-4.2, 2.97, 15.02], [-2.1, 2.97, 17.11], [-4.2, 1.48, 17.11], [-2.1, 0.0, 17.11], [-4.2, 0.0, 19.21], [-2.1, 4.45, 19.21], [-4.2, 2.97, 19.21], [-2.1, 2.97, 21.31], [-4.2, 1.48, 21.31], [-2.1, 0.0, 21.31], [-4.2, 5.93, 23.41], [-2.1, 4.46, 23.43], [-4.19, 2.98, 23.4], [-2.09, 3.01, 25.57], [-4.19, 1.5, 25.47], [-2.12, 0.02, 25.53], [-4.23, 0.1, 27.76], [-2.1, 4.62, 27.75], [-4.13, 3.07, 27.42], [-8.39, 5.91, 6.68], [-6.3, 4.44, 6.76], [-8.4, 2.99, 6.59], [-6.3, 2.96, 8.71], [-0.0, 1.47, 8.75], [-6.3, 0.02, 8.75], [-8.4, 0.0, 10.83], [-6.3, 4.46, 10.82], [-8.4, 2.97, 10.83], [-6.3, 2.97, 12.92], [-8.4, 1.48, 12.92], [-6.3, 0.0, 12.92], [0.0, 0.0, 15.02], [-6.3, 4.45, 15.02], [0.0, 2.97, 15.02], [-6.3, 2.97, 17.11], [0.0, 1.48, 17.11], [-6.3, 0.0, 17.11], [0.0, 0.0, 19.21], [-6.3, 4.45, 19.21], [0.0, 2.97, 19.21], [-6.3, 2.97, 21.31], [0.0, 1.48, 21.31], [-6.3, 0.0, 21.31], [-8.39, -0.01, 23.41], [-6.3, 4.46, 23.4], [-0.01, 2.98, 23.39], [-6.31, 2.95, 25.49], [-0.01, 1.49, 25.47], [-6.26, 5.94, 25.5], [-8.38, 6.03, 27.56], [-6.34, 4.37, 27.5], [-0.04, 3.05, 27.49], [-5.96, 1.77, 47.18], [-1.86, 5.38, 47.09], [-8.22, 3.8, 46.02], [-8.05, 0.74, 46.12], [-3.91, 0.77, 46.03], [-5.99, 3.61, 46.3], [-1.78, 3.94, 45.86], [-3.75, 3.75, 45.77], [-1.7, 4.97, 44.21], [-6.13, 2.6, 44.37], [-1.72, 2.1, 45.21], [-6.12, 5.63, 44.33], [-4.01, 1.11, 43.24], [-4.0, 4.06, 43.0], [-7.93, 4.05, 42.97], [-1.8, 1.02, 42.94], [-5.97, 1.11, 42.99], [-7.93, 1.12, 42.68], [-5.8, 2.61, 41.68], [-2.06, 5.34, 41.41], [-5.76, 5.76, 41.45], [-2.01, 2.55, 41.18], [-8.26, 4.07, 40.22], [-8.12, 1.1, 39.9], [-3.9, 1.09, 39.88], [-6.01, 4.07, 39.89], [-1.81, 4.07, 39.89], [-3.76, 4.07, 39.55], [-1.61, 5.58, 38.6], [-6.26, 2.37, 38.33], [-1.56, 2.79, 38.37], [-6.21, 5.52, 38.1], [-4.06, 1.1, 37.15], [-3.92, 4.07, 36.83], [-8.09, 4.06, 36.81], [-1.81, 1.1, 36.82], [-6.01, 1.1, 36.82], [-7.96, 1.1, 36.48], [-5.8, 2.61, 35.53], [-2.06, 5.34, 35.26], [-5.76, 5.76, 35.3], [-2.01, 2.55, 35.03], [-8.28, 4.04, 34.06], [-8.22, 1.0, 33.72], [-3.84, 1.05, 33.8], [-6.05, 4.0, 33.78], [-1.83, 4.02, 33.71], [-3.79, 4.07, 33.47], [-1.58, 5.41, 32.25], [-6.18, 2.29, 32.32], [-1.67, 2.64, 32.31], [-6.61, 5.41, 31.77], [-4.06, 0.63, 31.26], [-3.99, 3.72, 30.86], [-8.23, 3.66, 30.83], [-2.14, 0.67, 30.11], [-5.93, 0.9, 30.63], [-8.45, 1.44, 28.79], [-5.3, 5.4, 29.2], [-3.88, 1.67, 28.77]], "largest_force_eV_per_A": 0.084}, "notes_on_the_results": {"warnings": ["Alone, the slab of TiPtGe has states deep in its gap, as a face that isn't fully reconstructed does. Its bare levels, the dipole and the work may therefore be far from a real surface's, and so may the line-up where the crystals hardly bond.", "Ba₂BiSbO₆'s bare levels, and so the dipole, are those of its partly filled plane, and may be far from a real surface's. So may the line-up, where the crystals hardly bond.", "The joined cell has rearranged, moving an atom of O in Ba₂BiSbO₆ by 2.1 Å, and another search could end elsewhere.", "The crystals have begun to react or mix, and the values include that. These atoms have lost at least half of their shortest bonds to their own crystal, and are bonded to the other: 1 O of Ba₂BiSbO₆ (from Sb to Ti).", "The comparison with measurements had no search of the whole zone, and took every spin–orbit shift from r²SCAN, so it doesn't test how the edges of Ba₂BiSbO₆ are found here."]}, "run_times": ["structure search with the learned potential PET-MAD and D3 (126 atoms): 599 s on 16 vCPUs (AMD EPYC).", "r²SCAN+rVV10 potentials and edges of a bulk crystal in our DFT code, 2 runs (3 to 10 atoms): 5 s each on 16 vCPUs (AMD EPYC).", "HSE06 band edges of a bulk crystal in our DFT code, 2 runs (3 to 10 atoms): 8 to 11 s each on 16 vCPUs (AMD EPYC, Intel Xeon).", "r²SCAN+rVV10 relaxation of a slab in our DFT code, 5 runs (60 to 126 atoms): 52 to 1,141 s each on 16 vCPUs (AMD EPYC, Intel Xeon).", "r²SCAN+rVV10 single point of a slab in our DFT code, 5 runs (60 to 126 atoms): 33 to 382 s each on 16 vCPUs (AMD EPYC, Intel Xeon).", "HSE06 band edges of TiPtGe, at listed points and over the zone, in our DFT code (3 atoms): 16 s on 16 vCPUs (Intel Xeon).", "HSE06 band edges of Ba₂BiSbO₆, at listed points and over the zone, in our DFT code (10 atoms): 13 s on 16 vCPUs (AMD EPYC).", "HSE06 band edges of Ba₂BiSbO₆ over the zone, without and with spin–orbit coupling, each started from r²SCAN, in our DFT code (10 atoms): 150 s on 16 vCPUs (Intel Xeon)."]}